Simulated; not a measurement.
{"formula": "TcO3Cl", "space_group": "P2_1/c", "property": "effective masses", "method": {"name": "r²SCAN+rVV10 without spin–orbit coupling or phonons, as the bare bands' conductivity masses, averaged over each edge's carriers at 300 K", "program": "The DFT code and BoltzTraP2 26.3.1"}, "notes": ["A carrier's mass is the harmonic mean over directions.", "The distance to the next band is the least at one k-point, among the states within 0.1 eV of the edge.", "Coordinates of k are in the reciprocal axes of the conventional cell.", "The remaining notes are on the crystal's structure and ground state.", "In a crystal of molecules, the gap in r²SCAN+rVV10 was typically 35 to 45% narrower than by G₀W₀ in our tests."], "values": {"electron_mass_mₑ": 5.4, "electron_masses_by_direction_mₑ": {"at 9° from a": 3.0, "along b": 7.2, "at 9° from the normal to the ab plane": 11}, "electron_density_of_states_mass_mₑ": 6.4, "effective_density_of_conduction_states_at_300_K_per_cm3": 4.1e+20, "conduction_bottom_at": "Γ", "distance_to_the_next_conduction_band_eV": 0.0, "hole_mass_mₑ": 6.5, "hole_masses_by_direction_mₑ": {"at 11° from c": 4.1, "along b": 6.5, "at 11° from the normal to the bc plane": 15}, "hole_density_of_states_mass_mₑ": 7.3, "effective_density_of_valence_states_at_300_K_per_cm3": 5e+20, "valence_top_at": "zone-boundary point k = (0.5, 0, 0)", "distance_to_the_next_valence_band_eV": 0.0}, "structure": {"cell": {"a": 5.552, "b": 8.701, "c": 8.847, "beta": 123.05}, "sites": [["Tc", "4e", 0.0781, 0.2229, 0.274], ["O", "4e", 0.0782, 0.1598, 0.4538], ["O", "4e", 0.2096, 0.0974, 0.8189], ["O", "4e", 0.2627, 0.7294, 0.4042], ["Cl", "4e", 0.3497, 0.0666, 0.2292]], "relaxed_in": "r²SCAN+rVV10", "starting_structure": "a guess, made by putting other elements into another crystal's structure, and relaxing or resizing it with learned potentials"}, "ground_state": {"method": "r²SCAN+rVV10", "program": "dft", "energy_above_hull_meV_per_atom": 0, "magnetic_order": "none"}, "notes_on_the_results": {"on_the_method": {"known_error": "We have no test on crystals of molecules or on bands as narrow as its electrons' and holes', whose masses depend strongly on the functional, and whose real carriers often hop as small polarons."}}, "run_times": {"this_property": ["r²SCAN+rVV10 single point with band energies, 5 runs (20 atoms, 24 k-points): from 12 s (bands at 37 k-points) to 66 s (bands at 320 k-points) on 16 vCPUs, summing to 2.9 min.", "BoltzTraP2, band interpolation and Boltzmann transport (20 atoms, 20 bands, 335 irreducible k-points): 8 s on 4 vCPUs (Intel Xeon).", "Together these used 47 vCPU-minutes."]}}